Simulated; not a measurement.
{"property": "local vibrational modes of a defect", "host": "silicon", "formula": "Si", "defect": "an interstitial C paired with an interstitial N", "symbol": "C_i–N_i", "charge": "0", "space_group_of_the_host": "Fd-3m", "series": ["Local modes of an interstitial C paired with another defect, in silicon", "Local modes of C_i–N_i in silicon, by charge", "Local modes of C_i–N_i(0) across hosts"], "method": "Every value is calculated by DFT, and not measured, in the plane-wave PAW program VASP 6.6.1, and is in the meta-GGA r²SCAN unless it's under another method's name. The cell has 216 sites, on the lattice of r²SCAN in our DFT code, with one mean-value k-point, a cutoff of 500 eV and the PAW files C_GW_new, N_GW_new and Si. Each run began with a rough one in PBEsol. The form and spin that it starts from were the lowest at this charge in HSE06, in a search of many sites, shapes and spins in our DFT code, on an earlier build, in which this charge is stable for some Fermi levels. That leaves out states whose carrier spreads into the host's bands. Such a search misses a lower form in about 4% of cases. r²SCAN relaxed that start, and moved each light atom (N#1 and C#2) by ±0.02 Å along three axes. The other force constants began as the perfect supercell's in r²SCAN, with guessed springs for new bonds. Those that a local mode needs were then calculated, by further moves along it, until at least 95% of it lay along calculated moves. That analysis is by our own code. To compare methods, r²SCAN, the screened hybrid HSE06 and the GGAs PBEsol and RPBE were each set to relax the defect in a cell of 64 sites with one k-point, and to move it there along the highest of those modes, up to three (only the highest of a degenerate set), allowing for a small change in their shape. All keep that one lattice. Each method's own would change its values. There is no dispersion term, spin–orbit coupling, temperature or zero-point expansion of the lattice.", "lab_check": "For modes of heavier atoms, r²SCAN passed a check against 45 measured lines in semiconductors, with none in an oxide. It found no mode for one. Its harmonic values of the rest were 2.0% off on average and 9% at worst, and its changes between defects in one host were 8% off, with the right sign in 269 of the 270 that were over 3%. HSE06 was about 2% off, and PBEsol and RPBE 3 to 4% too low. Over both H and heavier atoms, 45 isotope shifts were 4.6% off. Most of the measured lines were read in abstracts, reviews and tables, and no mode in a gap of the host's bands was among them.", "known_error": "In four defects in silicon, a 2×2×2 k-mesh changed the local modes in this cell by at most 1.3%. But it changed the two of H beside Pt by 6% and 25%, and H beside Ag didn't converge on it, so a defect with a deep level and a soft bond can be much further off. Harder PAW files at 950 eV changed 115 defects' modes by 0.5% on average and 7% at most. Moving every atom changed three defects' by at most 0.2%. A mode near a band's edge can count as local in one cell and not in another, and one can be missed if it's weakly localised, above all in a gap, or if it lies mostly on a displaced neighbour. Under 1,000 cm⁻¹ HSE06's values, which come from its forces, are now and then rough. ", "definitions": "A local mode here lies outside the perfect crystal's phonon bands (over 1% above their top, or in a gap and 2.5% clear of them), and has at least 30% of its kinetic energy on the light atoms and their neighbours. The defect's other atoms may have modes of their own, which are given apart, and only where they were calculated and lie over 2% above the bands. The point group is that of the atoms within about 3 Å of the defect, to 0.05 Å. Modes that it makes degenerate are given as one, at their mean, since the cell's shape and its k-points can split them, and can lower the point group too. Wavenumbers are harmonic unless they're called anharmonic, and are for each element's commonest isotope. Whether a mode shows in infrared absorption or Raman scattering isn't calculated. A light atom's force constants and own wavenumbers are with every other atom held, along its three principal axes, and aren't lines of a spectrum. Its quartiles are those of the wavenumbers among which its kinetic energy along that axis is shared once all atoms move. Inside the host's bands these are rough, since they rest mostly on the perfect crystal's force constants, and are no sharp lines. A small v is a vacancy.", "notes": ["PBEsol has no value for a mode that may mix strongly with others in that method, or that it found unstable.", "RPBE has no value for a mode that may mix strongly with others in that method, or that it found unstable."], "structure_in_r²SCAN": {"shape": "One N lies between the sites, with 3 Si at 1.72 to 1.77 Å. One C lies between the sites, with 3 Si at 1.79 to 1.84 Å. Those two atoms are 2.57 Å apart. Of the host's other atoms, these have drawn apart: Si–Si from 2.36 to 3.14 Å and Si–Si from 2.36 to 3.28 Å.", "point_group": "Cs", "atoms_Å": {"N#1": "0.000 0.000 0.000", "C#2": "-1.701 -1.701 -0.908", "Si#3": "1.164 1.165 0.498", "Si#4": "-0.495 -0.495 -1.593", "Si#5": "-1.144 -1.144 0.718", "Si#6": "-2.920 -2.920 -1.392", "Si#7": "1.227 -1.615 -2.667", "Si#8": "-0.061 -2.905 1.763", "Si#9": "-1.615 1.227 -2.667", "Si#10": "-2.905 -0.061 1.763"}, "largest_force_left_eV/Å": 0.008}, "electrons_in_r²SCAN": {"net_spin_μB": 1, "moments_in_the_atoms'_spheres_μB": {"C#2": 0.31}, "least_gap_within_one_spin_at_the_k_point_eV": 0.76, "energies_of_other_net_spins_above_it_unrelaxed_with_64_sites_and_one_k_point_eV": {"3 μB": 1.25}}, "top_of_the_host's_phonon_bands_in_r²SCAN": "519 cm⁻¹, from the force constants of a perfect cell of 216 sites.", "local_modes": [{"r²SCAN_wavenumber_cm⁻¹": 1103, "degeneracy": 1, "lies": "112% above the host's phonon bands", "motion": "It's shared by N#1 and C#2.", "shares_of_its_kinetic_energy": {"C#2": 0.66, "N#1": 0.23, "Si#6": 0.06, "Si#3": 0.02}, "moves_for_a_longest_of_1": {"N#1": "-0.36 -0.36 -0.20", "C#2": "0.66 0.66 0.34", "Si#3": "0.08 0.08 0.03", "Si#4": "-0.04 -0.04 0.08", "Si#5": "-0.01 -0.01 -0.11", "Si#6": "-0.13 -0.13 -0.05"}, "changes_of_bonds_with_those_moves": {"N#1–Si#3": 0.66, "N#1–Si#4": -0.44, "N#1–Si#5": -0.41, "C#2–Si#6": 1.19, "C#2–Si#5": -0.82, "C#2–Si#4": -0.83}, "direction_of_C#2's_move": "15° from a ⟨111⟩ direction", "isotopes_in_r²SCAN": [{"change": "¹⁵N in place of ¹⁴N at N#1", "wavenumber_cm⁻¹": 1096, "shift_cm⁻¹": -7.0}, {"change": "¹³C in place of ¹²C at C#2", "wavenumber_cm⁻¹": 1077, "shift_cm⁻¹": -25.9}, {"change": "³⁰Si in place of ²⁸Si at Si#6", "wavenumber_cm⁻¹": 1101, "shift_cm⁻¹": -2.1}], "by_method_with_64_sites_and_one_k_point_cm⁻¹": {"r²SCAN": 1111, "HSE06": 1113, "PBEsol": 1092, "RPBE": 1088}, "methods'_range_as_%_of_their_mean": 2.3}, {"r²SCAN_wavenumber_cm⁻¹": 1000, "degeneracy": 1, "lies": "93% above the host's phonon bands", "motion": "It's shared by N#1 and C#2.", "shares_of_its_kinetic_energy": {"N#1": 0.62, "C#2": 0.2, "Si#3": 0.07, "Si#4": 0.05, "Si#5": 0.04, "Si#6": 0.03}, "moves_for_a_longest_of_1": {"N#1": "-0.64 -0.64 -0.41", "C#2": "-0.40 -0.40 -0.23", "Si#3": "0.16 0.16 0.07", "Si#4": "0.10 0.10 0.13", "Si#5": "0.11 0.11 0.05", "Si#6": "0.10 0.10 0.04"}, "changes_of_bonds_with_those_moves": {"N#1–Si#3": 1.23, "N#1–Si#4": -0.92, "N#1–Si#5": -0.8, "C#2–Si#6": -0.76, "C#2–Si#5": 0.57, "C#2–Si#4": 0.53}, "direction_of_N#1's_move": "11° from a ⟨111⟩ direction", "isotopes_in_r²SCAN": [{"change": "¹⁵N in place of ¹⁴N at N#1", "wavenumber_cm⁻¹": 978, "shift_cm⁻¹": -22.3}, {"change": "¹³C in place of ¹²C at C#2", "wavenumber_cm⁻¹": 989, "shift_cm⁻¹": -10.6}], "by_method_with_64_sites_and_one_k_point_cm⁻¹": {"r²SCAN": 1011, "HSE06": 1019, "PBEsol": 994, "RPBE": 988}, "methods'_range_as_%_of_their_mean": 3.0}, {"r²SCAN_wavenumber_cm⁻¹": 745, "degeneracy": 1, "lies": "43% above the host's phonon bands", "motion": "It's shared by N#1 and C#2.", "shares_of_its_kinetic_energy": {"C#2": 0.36, "N#1": 0.33, "Si#5": 0.15, "Si#4": 0.14}, "moves_for_a_longest_of_1": {"N#1": "0.27 0.27 -0.79", "C#2": "0.27 0.27 -0.93", "Si#3": "-0.07 -0.07 0.02", "Si#4": "-0.10 -0.10 0.39", "Si#5": "-0.05 -0.05 0.42", "Si#6": "-0.06 -0.06 0.01"}, "changes_of_bonds_with_those_moves": {"N#1–Si#3": -0.21, "N#1–Si#4": -0.88, "N#1–Si#5": 0.89, "C#2–Si#6": 0.18, "C#2–Si#5": 1.02, "C#2–Si#4": -0.97}, "direction_of_C#2's_move": "22° from a ⟨100⟩ direction", "isotopes_in_r²SCAN": [{"change": "¹⁵N in place of ¹⁴N at N#1", "wavenumber_cm⁻¹": 740, "shift_cm⁻¹": -4.1}, {"change": "¹³C in place of ¹²C at C#2", "wavenumber_cm⁻¹": 740, "shift_cm⁻¹": -4.9}], "by_method_with_64_sites_and_one_k_point_cm⁻¹": {"r²SCAN": 739, "HSE06": 749}, "methods'_range_as_%_of_their_mean": 1.4}, {"r²SCAN_wavenumber_cm⁻¹": 731, "degeneracy": 1, "lies": "41% above the host's phonon bands", "motion": "It's shared by N#1 and C#2.", "shares_of_its_kinetic_energy": {"N#1": 0.38, "C#2": 0.34, "Si#4": 0.14, "Si#5": 0.12}, "moves_for_a_longest_of_1": {"N#1": "-0.28 -0.28 0.89", "C#2": "0.25 0.25 -0.94", "Si#3": "0.07 0.07 -0.02", "Si#4": "-0.21 -0.21 -0.28", "Si#5": "0.22 0.22 0.24", "Si#6": "-0.04 -0.04 0.02"}, "changes_of_bonds_with_those_moves": {"N#1–Si#3": 0.21, "N#1–Si#4": 1.04, "N#1–Si#5": -0.91, "C#2–Si#6": 0.14, "C#2–Si#5": 1.04, "C#2–Si#4": -0.85}, "direction_of_N#1's_move": "24° from a ⟨100⟩ direction", "isotopes_in_r²SCAN": [{"change": "¹⁵N in place of ¹⁴N at N#1", "wavenumber_cm⁻¹": 718, "shift_cm⁻¹": -13.4}, {"change": "¹³C in place of ¹²C at C#2", "wavenumber_cm⁻¹": 716, "shift_cm⁻¹": -15.4}]}, {"r²SCAN_wavenumber_cm⁻¹": 580, "degeneracy": 1, "lies": "12% above the host's phonon bands", "motion": "It's mostly a motion of other atoms, with under a tenth of its kinetic energy on N#1 and C#2.", "shares_of_its_kinetic_energy": {"Si#5": 0.41, "Si#4": 0.3, "Si#3": 0.17, "Si#8": 0.02, "Si#10": 0.02, "N#1": 0.02}, "moves_for_a_longest_of_1": {"N#1": "0.03 0.03 -0.31", "C#2": "0.02 0.01 0.20", "Si#3": "0.43 0.43 0.23", "Si#4": "0.08 0.09 -0.84", "Si#5": "-0.50 -0.49 0.72", "Si#7": "-0.13 0.07 0.12", "Si#8": "-0.04 0.19 -0.12", "Si#9": "0.07 -0.13 0.12", "Si#10": "0.19 -0.04 -0.12"}, "changes_of_bonds_with_those_moves": {"N#1–Si#3": 0.71, "N#1–Si#4": 0.45, "N#1–Si#5": 1.09, "C#2–Si#6": 0.1, "C#2–Si#5": 0.15, "C#2–Si#4": 0.48}}, {"r²SCAN_wavenumber_cm⁻¹": 536, "degeneracy": 1, "lies": "3% above the host's phonon bands", "motion": "It's mostly a motion of other atoms, with under a tenth of its kinetic energy on N#1 and C#2.", "shares_of_its_kinetic_energy": {"Si#5": 0.24, "Si#4": 0.24, "Si#7": 0.1, "Si#9": 0.1, "Si#8": 0.09, "Si#10": 0.09, "C#2": 0.02, "N#1": 0.02}, "moves_for_a_longest_of_1": {"N#1": "-0.29 0.29 0.00", "C#2": "-0.34 0.34 0.00", "Si#3": "0.10 -0.09 0.00", "Si#4": "0.69 -0.70 0.00", "Si#5": "0.70 -0.71 0.00", "Si#6": "0.05 -0.04 0.00", "Si#7": "-0.57 0.22 0.13", "Si#8": "-0.22 0.56 -0.14", "Si#9": "-0.22 0.57 -0.13", "Si#10": "-0.56 0.22 0.14"}, "isotopes_in_r²SCAN": [{"change": "¹⁵N in place of ¹⁴N at N#1", "wavenumber_cm⁻¹": 536, "shift_cm⁻¹": -0.4}, {"change": "¹³C in place of ¹²C at C#2", "wavenumber_cm⁻¹": 536, "shift_cm⁻¹": -0.5}]}], "light_atoms_in_r²SCAN": [{"atom": "N#1", "neighbours_Å": {"Si#3": 1.721, "Si#4": 1.74, "Si#5": 1.77}, "principal_axes": [{"axis": "-0.65 -0.65 -0.39", "force_constant_eV/Å²": 46.8, "own_wavenumber_cm⁻¹": 953, "quartiles_cm⁻¹": [1000, 1000, 1000]}, {"axis": "-0.28 -0.28 0.92", "force_constant_eV/Å²": 21.1, "own_wavenumber_cm⁻¹": 641, "quartiles_cm⁻¹": [410, 730, 740]}, {"axis": "-0.71 0.71 0.00", "force_constant_eV/Å²": 4.17, "own_wavenumber_cm⁻¹": 285, "quartiles_cm⁻¹": [270, 270, 310]}]}, {"atom": "C#2", "neighbours_Å": {"Si#6": 1.79, "Si#5": 1.807, "Si#4": 1.838}, "principal_axes": [{"axis": "-0.66 -0.66 -0.34", "force_constant_eV/Å²": 44.8, "own_wavenumber_cm⁻¹": 1008, "quartiles_cm⁻¹": [1000, 1100, 1100]}, {"axis": "-0.24 -0.24 0.94", "force_constant_eV/Å²": 17.9, "own_wavenumber_cm⁻¹": 637, "quartiles_cm⁻¹": [340, 730, 740]}, {"axis": "-0.71 0.71 0.00", "force_constant_eV/Å²": 4.41, "own_wavenumber_cm⁻¹": 316, "quartiles_cm⁻¹": [270, 310, 350]}]}], "bonds_by_method_with_64_sites_and_one_k_point_Å": {"mean from N#1 to Si#3, Si#4 and Si#5": {"r²SCAN": 1.743, "HSE06": 1.74, "PBEsol": 1.751, "RPBE": 1.755}, "mean from C#2 to Si#6, Si#5 and Si#4": {"r²SCAN": 1.81, "HSE06": 1.812, "PBEsol": 1.811, "RPBE": 1.816}}, "host_crystal": {"primitive_cell_Å": ["0.0000 2.7221 -2.7221", "-2.7221 -2.7221 0.0000", "0.0000 2.7221 2.7221"], "supercell_matrices": {"216 sites": [[-3, -6, -3], [-3, 0, 3], [-3, 0, -3]], "64 sites": [[-2, -4, -2], [-2, 0, 2], [-2, 0, -2]]}}, "run_times": ["r²SCAN relaxation, force constants and local modes, in VASP, in the main cell (218 atoms): 30,669 s on 32 vCPUs (Intel Xeon).", "r²SCAN relaxation and displacements, in VASP, in the small cell (66 atoms): 664 s on 16 vCPUs (AMD EPYC).", "HSE06 relaxation and displacements, in VASP, in the small cell (66 atoms): 1,079 s on 32 vCPUs (AMD EPYC).", "PBEsol relaxation and displacements, in VASP, in the small cell (66 atoms): 289 s on 16 vCPUs (AMD EPYC).", "RPBE relaxation and displacements, in VASP, in the small cell (66 atoms): 223 s on 16 vCPUs (AMD EPYC).", "r²SCAN single point at another spin, in VASP, in the small cell (66 atoms): 83 s on 16 vCPUs (AMD EPYC)."]}